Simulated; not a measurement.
{"material": "Im-3m Nb(110) on P-4m2 InGaAs₂(112) [zincblende (110)]", "family": "metals on semiconductors and insulators", "design": {"substrate": "InGaAs2", "film": "Nb", "fit": 1}, "method": "One abrupt interface between two stoichiometric slabs in vacuum, at 0 K, with the film strained to the substrate. Indices are on the axes of each space group's standard setting. Each crystal was relaxed beforehand in r²SCAN+rVV10 in VASP. The learned potential PET-MAD ranked its faces and endings, and with D3 chose the arrangement, and but for magnetic metals and some other magnets set the film's thinning and inner displacements and each slab's far face, which DFT holds as they are. r²SCAN+rVV10 in our DFT code (PAW, 480 eV, dipole correction) relaxed up to 6 Å on each side of the interface, and the same atoms of each slab alone, for up to three pairs of endings. The values are those of the pair with the highest work of separation less the cost of its two cuts, which is the potential's less what the bare slabs gain in DFT. Band edges are those of the unstrained bulk crystals in HSE06, plus any spin–orbit shift from r²SCAN in VASP, lined up by the atoms' potentials in each slab's middle, and followed to the interface along any field there.", "check_against_measurements": {"summary": "The barriers were compared with published measurements on 249 pairs, whatever face was measured and with a pair's two barriers related by its measured gap, and were 0.45 eV off for electrons and 0.53 for holes (root mean square), with the largest misses on wide gaps. Their differences between two substrates under one metal beat predicting none, though for electrons only narrowly without the gaps of over 5 eV, but those between two metals on one substrate didn't: they were 0.44 eV off against 0.38, though 70% of those measured at 0.2 eV or more had the right sign. The works were compared with those of 62 pairs, mostly from liquid drops on ceramics or glass and then raised by 28% (the median by which the solid metals' calculated surface energies exceed their liquids' measured surface tensions), and were 0.76 J/m² too high on average, most of all on nitrides, SiC and diamond, and their differences were worse than predicting none (1.04 against 0.54 J/m²). The dipole is unchecked. Where two metals' barriers were calculated to differ by 0.65 eV or more, the measured difference was typically a third of that, so a ranking of metals is the calculation's, and may not hold in real contacts. The 25 electron barriers that were calculated at 0.6 eV or less, with 1.5 eV or more for holes, were 0.5 eV too low on average. About a fifth of the library was added after this comparison: most of its magnets, ordered alloys and semimetals, every crystal of over 24 atoms, and those with Pr, Nd or a noble gas. Eleven electron barriers with those metals, seven of them Cr's, were then 0.77 eV off, or 0.43 without Cr on BN, which was 2.2 eV too low. Three more were stopped unfinished.", "properties": {"electron barrier": {"bar": "missed, with an error in a change of substrate of 0.63 eV, against a bar of 0.40 and 1.31 for predicting no change", "least_change_taken_as_resolved": "0.65 eV"}, "hole barrier": {"bar": "missed, with an error in a change of substrate of 0.80 eV, against a bar of 0.40 and 1.71 for predicting no change", "least_change_taken_as_resolved": "0.8 eV"}}, "failed": {"a barrier's change between two metals on one substrate": "an error of 0.44 eV, against a bar of 0.40 and 0.38 for predicting no change", "work of separation": "an error in a change of 1.04 J/m², against a bar of 0.45 and 0.54 for predicting no change"}}, "known_limit": "Against measurements of liquid metals on crystals with a gap, this method's works of separation did worse than predicting no change. They are those of ideal, clean faces, and can be many times the measured ones, above all on diamond, SiC and nitrides.", "warnings": ["InGaAs₂ is a small ordered cell, which stands for a crystal whose mixed atoms are usually disordered. Its gap and band edges may differ from a random one's by a few tenths of an eV.", "Nothing tests how far the two crystals would react in time, or whether this interface could be grown. Other faces, endings or oxygen contents can give very different values."], "caution": "Some of these results are doubtful; see the notes after them.", "substrate": {"formula": "InGaAs2", "space_group": "P-4m2", "lattice_lengths_A": [4.129, 4.129, 5.929], "face": "(112)", "cells_in_the_ending": 1, "outer_planes_before_relaxing": "InGaAs₂, InGaAs₂ at 2.2 Å", "on_the_relaxed_bare_face": "each element's outermost atom lies at a depth of 0.0 Å for As, 0.7 Å for In and 0.8 Å for Ga", "hse06_gap_eV": 0.56, "r2scan_rvv10_gap_without_spin_orbit_coupling_eV": 0.33, "spin_orbit_coupling_included": true, "bare_ionisation_energy_eV": 5.05, "bare_electron_affinity_eV": 4.49}, "film": {"formula": "Nb", "space_group": "Im-3m", "lattice_lengths_A": [3.294, 3.294, 3.294], "face": "(110)", "cells_in_the_ending": 1, "outer_planes_before_relaxing": "Nb, Nb at 2.3 Å", "note": "The lattice lengths are the unstrained crystal's, and the bare levels the strained film's.", "bare_work_function_eV": 4.6}, "fit": "6 cells of Nb(110) on 1 of InGaAs₂(112), with [1-1-1] along [1-10], in 48.6 Å² and 74 atoms; the film is strained by +3.1% and +2.3% in the plane and −4.0% along its normal", "values": {"electron_barrier_eV": -0.14, "hole_barrier_eV": 0.7, "work_of_separation_J_per_m2": 2.63, "shortest_distance_across_A": 2.58, "interface_dipole_eV": 0.26}, "standard_errors": {"electron_barrier_eV": 0.2, "hole_barrier_eV": 0.2, "interface_dipole_eV": 0.2}, "definitions": {"electron_barrier_eV": "The substrate's conduction edge less the Fermi level.", "hole_barrier_eV": "The Fermi level less the substrate's valence edge.", "work_of_separation_J_per_m2": "The energy to part the interface into two relaxed slabs, with the film still strained.", "shortest_distance_across_A": "The shortest distance between an atom of the substrate and one of the film.", "interface_dipole_eV": "How far joining raises the film's levels against the substrate's, from where a common vacuum level puts them.", "standard_errors": "Rough allowances for tied endings, a field in a slab, charge in r²SCAN's bands or a semimetal's gap on the k-mesh. They aren't statistical, and leave out the method's own error."}, "search": ["the learned potential PET-MAD, with D3's dispersion, relaxed 32 placings, and has a work of separation of 2.57 J/m² for this one", "InGaAs₂ ends, before relaxing and in one cell of its face, in InGaAs₂, InGaAs₂ at 2.2 Å", "InGaAs₂'s indices are on its ordered cell's axes, and its (112) is the (110) face of its parent zincblende"], "other_endings": [], "bonding": "shortest distance across 2.58 Å (Nb–As, the film's atom first); contacts within 1.17 times their covalent radii and 0.7 Å of both atoms' shortest: Nb–As 12.3 per nm² at 2.58–2.82 Å, Nb–Ga 8.2 per nm² at 2.59–3.21 Å, Nb–In 8.2 per nm² at 2.88–3.29 Å", "structure": {"cell_A": [[5.839, 0.0, 0.0], [0.0, 8.321, 0.0], [0.0, 0.0, 46.08]], "symbols": "As In Ga As As In Ga As As In Ga As As In Ga As As In Ga As As In Ga As As In Ga As As In Ga As As In Ga As As In Ga As As In Ga As Nb Nb Nb Nb Nb Nb Nb Nb Nb Nb Nb Nb Nb Nb Nb Nb Nb Nb Nb Nb Nb Nb Nb Nb Nb Nb Nb Nb Nb Nb", "substrate_atoms": 44, "positions_from_the_learned_potential_A": [[4.31, 1.68, 6.96], [5.43, 3.92, 7.7], [5.42, 8.0, 7.76], [4.08, 6.08, 7.12], [1.47, 7.96, 9.3], [2.94, 1.8, 9.23], [2.93, 5.97, 9.31], [1.48, 3.97, 9.47], [4.37, 5.92, 11.35], [5.82, 8.09, 11.47], [5.82, 3.9, 11.46], [4.33, 1.92, 11.49], [1.46, 3.85, 13.44], [2.92, 6.02, 13.52], [2.92, 1.86, 13.52], [1.46, 8.18, 13.6], [4.38, 1.8, 15.52], [5.84, 3.97, 15.6], [-0.0, 8.13, 15.6], [4.38, 6.13, 15.68], [1.46, 8.08, 17.6], [2.92, 1.92, 17.68], [2.92, 6.08, 17.68], [1.46, 4.09, 17.76], [4.38, 6.03, 19.68], [-0.0, 8.19, 19.76], [5.84, 4.03, 19.76], [4.38, 2.04, 19.84], [1.46, 3.98, 21.76], [2.92, 6.15, 21.84], [2.92, 1.98, 21.84], [1.46, 8.31, 21.93], [4.32, 1.9, 23.88], [0.02, 4.01, 23.93], [5.79, 8.28, 23.83], [4.45, 6.23, 24.0], [1.3, 8.2, 25.86], [3.03, 1.92, 26.19], [2.86, 6.3, 25.83], [1.65, 4.16, 25.99], [3.25, 6.77, 28.29], [0.16, 7.05, 27.93], [0.79, 4.17, 28.23], [4.71, 1.84, 28.31], [2.96, 2.9, 39.12], [1.99, 1.51, 36.98], [2.96, 2.9, 34.71], [1.98, 1.51, 32.45], [2.92, 2.9, 30.21], [3.94, 0.13, 39.12], [2.96, 7.06, 36.98], [3.93, 0.13, 34.71], [2.96, 7.05, 32.45], [3.97, 0.15, 30.17], [4.91, 5.68, 39.12], [3.93, 4.29, 36.98], [4.9, 5.68, 34.71], [3.92, 4.28, 32.46], [4.91, 5.65, 30.21], [0.04, 2.9, 39.12], [4.91, 1.51, 36.98], [0.04, 2.9, 34.71], [4.89, 1.51, 32.49], [0.01, 2.91, 30.34], [1.02, 0.13, 39.12], [0.04, 7.06, 36.98], [1.01, 0.13, 34.71], [0.05, 7.09, 32.43], [1.07, 0.23, 30.27], [1.99, 5.68, 39.12], [1.01, 4.29, 36.98], [1.98, 5.68, 34.71], [1.01, 4.31, 32.51], [1.98, 5.66, 30.23]], "relaxed_positions_A": [[4.31, 1.68, 6.96], [5.43, 3.92, 7.7], [5.42, 8.0, 7.76], [4.08, 6.08, 7.12], [1.47, 7.96, 9.3], [2.94, 1.8, 9.23], [2.93, 5.97, 9.31], [1.48, 3.97, 9.47], [4.37, 5.92, 11.35], [5.82, 8.09, 11.47], [5.82, 3.9, 11.46], [4.33, 1.92, 11.49], [1.46, 3.85, 13.44], [2.92, 6.02, 13.52], [2.92, 1.86, 13.52], [1.46, 8.18, 13.6], [4.38, 1.8, 15.52], [5.84, 3.97, 15.6], [0.0, 8.13, 15.6], [4.38, 6.13, 15.68], [1.46, 8.08, 17.6], [2.92, 1.92, 17.68], [2.92, 6.08, 17.68], [1.46, 4.09, 17.76], [4.38, 6.03, 19.68], [0.0, 8.19, 19.76], [5.84, 4.03, 19.76], [4.38, 2.04, 19.84], [1.46, 3.98, 21.76], [2.92, 6.15, 21.84], [2.92, 1.98, 21.84], [1.46, 8.31, 21.93], [4.3, 1.89, 23.88], [-0.0, 4.0, 23.93], [5.79, 8.29, 23.85], [4.45, 6.24, 23.99], [1.31, 8.2, 25.88], [3.03, 1.91, 26.21], [2.85, 6.29, 25.84], [1.65, 4.14, 25.96], [3.35, 6.67, 28.26], [0.19, 7.12, 27.99], [0.77, 4.22, 28.2], [4.69, 1.88, 28.29], [2.97, 2.91, 39.11], [2.0, 1.52, 36.96], [2.97, 2.91, 34.7], [2.0, 1.53, 32.48], [2.91, 2.93, 30.21], [3.95, 0.14, 39.11], [2.97, 7.07, 36.96], [3.94, 0.14, 34.7], [2.98, 7.08, 32.44], [3.97, 0.15, 30.17], [4.92, 5.68, 39.11], [3.94, 4.3, 36.96], [4.91, 5.69, 34.7], [3.93, 4.29, 32.49], [4.95, 5.63, 30.21], [0.05, 2.91, 39.11], [4.92, 1.52, 36.96], [0.05, 2.91, 34.7], [4.9, 1.51, 32.5], [0.04, 2.94, 30.33], [1.03, 0.14, 39.11], [0.05, 7.07, 36.96], [1.02, 0.14, 34.7], [0.07, 7.09, 32.44], [1.1, 0.24, 30.33], [2.0, 5.68, 39.11], [1.02, 4.3, 36.96], [2.0, 5.69, 34.7], [1.03, 4.32, 32.51], [2.0, 5.66, 30.22]], "largest_force_eV_per_A": 0.059}, "notes_on_the_results": {"warnings": ["The Fermi level has reached r²SCAN's own conduction band, whose carriers hold it back, so the barriers are less sure. The edges are read just behind the relaxed atoms.", "A negative barrier's size isn't reliable, since the edges were corrected after the charge had settled, and the k-mesh misses the band's extremum. It means that there is little or no barrier, and that the other is about the gap.", "The joined cell has rearranged, moving an atom of In in InGaAs₂ by 1.2 Å, and another search could end elsewhere."]}, "run_times": ["structure search with the learned potential PET-MAD and D3 (74 atoms): 141 s on 16 vCPUs (AMD EPYC).", "r²SCAN+rVV10 potentials and edges of a bulk crystal in our DFT code (4 atoms): 6 s on 16 vCPUs (AMD EPYC).", "HSE06 band edges of a bulk crystal in our DFT code (4 atoms): 7 s on 16 vCPUs (AMD EPYC).", "r²SCAN+rVV10 relaxation of a slab in our DFT code, 3 runs (30 to 74 atoms): 31 to 165 s each on 16 vCPUs (AMD EPYC, Intel Xeon).", "r²SCAN+rVV10 single point of a slab in our DFT code, 3 runs (30 to 74 atoms): 106 to 279 s each on 16 vCPUs (Intel Xeon)."]}